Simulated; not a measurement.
{"property": "the binding of an adsorbed atom to a step, and its effect on the step's energy", "crystal": "fcc Cu", "terrace": "(111)", "step": "the A step (close-packed, with a square microfacet)", "guest": "P", "series": ["Adsorbed atoms at the A step (close-packed, with a square microfacet) on Cu(111), by the guest", "P adsorbed at steps, by the surface and its step"], "method": "Plane-wave PAW DFT in VASP 6.6.1, in r²SCAN+rVV10, PBEsol and RPBE, with the datasets P and Cu (made for PBE), a cutoff of 400 eV and 0.3 eV of first-order Methfessel–Paxton smearing, from which the energies are extrapolated to none. In rVV10, b is 11.95. PBEsol relaxed the atoms, keeping their symmetry, until no force passed 0.018 eV/Å, with rough real-space projectors and 8 k-points in the whole zone. Each method's energy is a single point on that structure, stretched to the method's own bulk lattice, on 21 k-points in PBEsol and as dense a mesh in the others. The runs have no spin. There is no spin–orbit, zero-point or thermal term. No reconstruction was tried, though some real faces and edges have one. The slab is a (557) vicinal face of 84 atoms, about 5 layers thick with its lowest 42 atoms held, whose terraces are 12.4 Å wide. It has one guest in each 7.6 Å along the steps. All sites share that cell and k-mesh, and the single points have a dipole correction.", "definitions": "The guest was relaxed from 4 hollow, bridge and top sites in the terrace's middle, and from 6 at the step: the hollows beside its edge or its foot, which is the lower terrace's first bare row, and the edge's bridges and tops. Of those starts, 5 were stopped after at most 15 steps, while still moving and over 0.5 eV above the lowest at the same place. Starts that ended alike are listed once, and one that slid to a repeat of a terrace's site nearer to a step is left out, though it can lie lower. Up to three sites at each place, within 0.15 eV of its lowest, then had each method's single point. No vibrations were calculated, so some sites may be saddles. Sites under the surface, at kinks or in place of a host's atom weren't tried, and may lie lower. The binding is the lowest energy in the terrace's middle less the lowest at the step, so a positive one means that the guest gathers at steps. The ratio of occupancies is the Boltzmann factor of that alone, for dilute guests in equilibrium. The change in the step's energy is for moving one guest from the terraces to each 7.6 Å of step. Distances are PBEsol's, with the edge and the terrace's plane taken at the unrelaxed sites, and neighbours' coordinates are along the step, across it towards the lower terrace, and up from the terrace. A change in the work function is from the clean slab's, is converged only to about 0.04 eV, and is left out where a run's density hadn't settled enough for that.", "known_errors": "This method missed our check against 30 observations of whether a guest gathers at steps, which asked it to beat always guessing steps. The sign of r²SCAN+rVV10's binding was right in 27 of the 29 that it was run on, and PBEsol's and RPBE's in 28 of 30, exactly as many as by that guess. Every wrong sign was that of a binding within about 0.06 eV of zero, and r²SCAN+rVV10's for Fe in Pt compared unlike magnetic states. The test is weak: only two of the observed guests stay on terraces, several were seen as rows and not as single atoms, and it doesn't test the binding's size. Those counts are for our usual k-mesh. On a denser one, r²SCAN+rVV10's binding of S on Cu(100) goes from just under zero to 0.02 eV, which makes that sign wrong too. The cell's size is the largest numerical error that we found. In PBEsol tests of guests on Cu, Mo and Ru, terraces about 1.5 times as wide moved the binding by 0.01 to 0.12 eV, which is 5 to 40% of those over 0.1 eV. From five to seven layers, that of Cu in Mo ranged from 0.30 to 0.35 eV. From five to eight, that of In in Cu fell from 0.13 to 0.09 eV, though on a denser k-mesh only from 0.11 to 0.10. Denser meshes moved four guests' bindings by at most 0.02 eV (17%), but that of S on a thinner slab of Cu(100) from 0.03 to 0.06 eV. For 40 guests on Cu and Ag that we chose for their sensitivity to the mesh, one 1.4 times as dense each way as our usual one moved the bindings by a median of 0.03 eV and by at most 0.05 eV, and those over 0.1 eV by 4 to 30%. On Al, a mesh 1.7 times as dense each way as our usual one moved them by up to 0.05 eV, which took that of Ag from 0.25 to 0.20 eV (20%). Relaxing in each method moved those of In and O on Cu, which have no spin, by under 0.01 eV (5%). In r²SCAN+rVV10 it lowered that of Mo in Cu, whose moment differs between methods, by 0.03 eV (19%). Randomly moved starts found no lower site in four cases.", "binding_to_the_step_eV": {"r²SCAN+rVV10": 0.95, "PBEsol": 0.96, "RPBE": 0.78}, "agreement": "The methods agree on its sign, and their range is 20% of their mean.", "lowest_at_the_step": {"r²SCAN+rVV10": "site 3", "PBEsol": "site 3", "RPBE": "site 3"}, "check_of_the_k_mesh": "On the relaxations' mesh, which is about 1.5 times as coarse each way, PBEsol's binding changes by -33 meV (3%), and its energies relative to the terrace by up to 33 meV.", "log10_of_the_ratio_of_the_best_step_site's_occupancy_to_the_best_terrace_site's": {"25 °C": {"r²SCAN+rVV10": 16.1, "PBEsol": 16.3, "RPBE": 13.2}, "200 °C": {"r²SCAN+rVV10": 10.1, "PBEsol": 10.2, "RPBE": 8.3}, "400 °C": {"r²SCAN+rVV10": 7.1, "PBEsol": 7.2, "RPBE": 5.8}}, "change_in_the_step's_energy_at_this_coverage_meV_per_ang": {"r²SCAN+rVV10": -126, "PBEsol": -127, "RPBE": -100}, "clean_step_energy_from_thicker_slabs_meV_per_ang": {"r²SCAN+rVV10": 132, "PBEsol": 125, "RPBE": 91}, "sites": [{"site": 1, "place": "on the terrace, in an fcc hollow", "nearest_atoms": "3 Cu of the terrace at 2.20 to 2.21 Å", "above_the_terrace's_plane_ang": 1.57, "energy_relative_to_the_lowest_on_the_terrace_eV": {"r²SCAN+rVV10": 0.0, "PBEsol": 0.0, "RPBE": 0.0}, "neighbours_from_the_guest_ang": ["Cu -1.33 -0.75 -1.58", "Cu 1.33 -0.75 -1.58", "Cu 0.00 1.54 -1.58", "Cu 0.00 -2.87 -1.56"]}, {"site": 2, "place": "on the terrace, in an hcp hollow", "nearest_atoms": "3 Cu of the terrace at 2.20 to 2.21 Å", "above_the_terrace's_plane_ang": 1.58, "energy_relative_to_the_lowest_on_the_terrace_eV": {"r²SCAN+rVV10": 0.08, "PBEsol": 0.08, "RPBE": 0.07}}, {"site": 3, "place": "at the step", "nearest_atoms": "2 Cu of the foot at 2.28 Å, 2 Cu of the edge at 2.30 Å and 1 Cu of the terrace at 2.41 Å", "beyond_the_edge_ang": 1.89, "above_the_edge_ang": -0.28, "energy_relative_to_the_lowest_on_the_terrace_eV": {"r²SCAN+rVV10": -0.95, "PBEsol": -0.96, "RPBE": -0.78}, "neighbours_from_the_guest_ang": ["Cu -1.33 -0.39 -1.81", "Cu 1.33 -0.39 -1.81", "Cu -1.28 -1.91 0.19", "Cu 1.28 -1.91 0.19", "Cu 0.00 1.75 -1.66", "Cu 0.00 -2.60 -1.85"]}, {"site": 4, "place": "at the step, in an hcp hollow", "nearest_atoms": "1 Cu of the terrace at 2.18 Å and 2 Cu of the edge at 2.19 Å", "beyond_the_edge_ang": -0.76, "above_the_edge_ang": 1.49, "energy_above_this_place's_lowest_in_the_relaxations_eV": {"PBEsol": 0.87}}], "clean_slab_in_PBEsol": {"work_function_eV": 4.79, "atom_of_the_terrace": {"neighbours_within_3.0_ang": 9, "filled_d_states'_centre_relative_to_the_Fermi_level_eV": -2.6}, "atom_of_the_foot": {"neighbours_within_3.0_ang": 10, "filled_d_states'_centre_relative_to_the_Fermi_level_eV": -2.67}, "atom_of_the_edge": {"neighbours_within_3.0_ang": 7, "filled_d_states'_centre_relative_to_the_Fermi_level_eV": -2.42}}, "bulk_lattices_ang": {"r²SCAN+rVV10": {"a": 3.571}, "PBEsol": {"a": 3.57}, "RPBE": {"a": 3.677}}, "run_times": ["r²SCAN+rVV10 fit of a bulk lattice, in VASP (1 atoms): 269 s on 16 vCPUs (AMD EPYC).", "PBEsol fit of a bulk lattice, in VASP (1 atoms): 50 s on 16 vCPUs (AMD EPYC).", "RPBE fit of a bulk lattice, in VASP (1 atoms): 55 s on 16 vCPUs (AMD EPYC).", "PBEsol relaxation of a slab, in VASP (28 atoms): 550 s on 16 vCPUs (AMD EPYC).", "PBEsol relaxation of a slab, in VASP, 5 runs (85 atoms): 863 to 1,987 s each on 32 vCPUs (AMD EPYC).", "PBEsol relaxation of a slab, in VASP, which ended unfinished, 6 runs (85 atoms): 1,299 to 2,041 s each on 32 vCPUs (AMD EPYC, Intel Xeon).", "PBEsol single point of a slab, in VASP, 5 runs (84 to 85 atoms): 686 to 1,036 s each on 32 vCPUs (AMD EPYC, Intel Xeon).", "r²SCAN+rVV10 single point of a slab, in VASP, 3 runs (85 atoms): 1,704 to 1,798 s each on 32 vCPUs (AMD EPYC).", "RPBE single point of a slab, in VASP, 3 runs (85 atoms): 900 to 1,555 s each on 32 vCPUs (AMD EPYC, Intel Xeon)."]}